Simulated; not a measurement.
{"step": "CHCHCCHCH2CHC* + O* → CCHCH2CHCCHC* + OH*", "face": "Pt(111)", "method": "r²SCAN+rVV10 single points in two plane-wave PAW programs, our DFT code and VASP 6.6.1 (at 600 eV, mostly on its GW or hard potentials, with real-space projectors and from a rough start in RPBE), on a saddle and the minima on its two sides, as rev-vdW-DF2 made them from a learned potential's path. They share the slab of 76 atoms, the k-mesh and the smearing. Both values are without spin, so that they can be compared. rev-vdW-DF2 found no moment at the saddle, though r²SCAN may have a lower, magnetic state. The minima needn't be the lowest states of the reactants and products, and a star marks what is adsorbed. This tests the programs, and says nothing of the functional's own error.", "bonded": {"before": "C to 3 Pt; C to 1 Pt (×3); C to 2 Pt (×2); O to 3 Pt", "top": "C to 3 Pt; C to 1 Pt (×3); C to 2 Pt (×2); O to 2 Pt", "after": "C to 3 Pt (×2); C to 1 Pt (×3); C to 2 Pt; O to 2 Pt"}, "top_above_the_minimum_before_it_eV": {"our DFT code": 1.45, "VASP": 1.442, "difference": "0.008 eV, 0.6% of their mean size"}, "top_above_the_minimum_after_it_eV": {"our DFT code": 1.286, "VASP": 1.277, "difference": "0.009 eV, 0.7% of their mean size"}, "run_times": ["r²SCAN+rVV10 single point on a slab in our DFT code, with a search for lower electronic states, 3 runs (90 atoms): 217 to 358 s each on 16 vCPUs (AMD EPYC, Intel Xeon)."]}